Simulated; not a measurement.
{"formula": "ZrTeO5", "space_group": "C2/c", "property": "lattice thermal conductivity", "of": {"temperature_K": 600}, "method": {"name": "the phonons' Boltzmann equation with three-phonon, four-phonon and isotope scattering, and wave-like tunnelling between branches, on forces from r²SCAN", "program": "The DFT code, phono3py 4.13 and FourPhonon 1.3, with our own scripts for the force constants", "known_error": "In our test of r²SCAN near 300 K on 44 crystals that are bonded in three dimensions, it lay typically 13% above single crystals' measured values and 50% above polycrystals', and one in ten was off by a factor of 2."}, "notes": ["The crystal is taken as perfectly ordered, and any mixing of its elements on one kind of site, as in a solid solution, would usually lower the conductivity, and greatly if their masses differ widely.", "The conductivity is a mean over directions, for the perfect lattice as it is at 0 K, whether or not that survives to this temperature.", "The force constants were fitted to the forces in 100 randomly displaced supercells, with Born charges found by perturbation theory with r²SCAN.", "The strongest bonds set the cubic forces' share, which says little of a loosely held atom.", "The carriers' medians are weighted by the heat that each mode carries, and that of the free path needn't be the product of the other two. These medians follow whichever modes still carry the heat, so more scattering can raise them.", "The carriers' speed along a direction is only its part that way, and the figures that name no direction are of the mean.", "Branches are counted from the lowest at each wavevector.", "The phonons' mesh has 630 wavevectors, and a listed mode's share of the heat is that of all its equivalent wavevectors together. The modes nearest Γ also stand for the longer waves that the mesh misses, so their shares, and those of the lowest frequencies, depend on the mesh.", "Tunnelling between branches is in the conductivity, and is left out of the shares of the heat and of the medians.", "An element's sites are numbered in the order in which the structure lists them.", "Wavevectors q are in the reciprocal axes of the conventional cell.", "The values leave out spin–orbit coupling.", "The remaining notes are on the crystal's structure and ground state.", "The gap in r²SCAN is typically 20 to 30% too narrow, by our tests."], "values": {"conductivity_W_per_m_K": 7.1, "conductivity_by_axis_W_per_m_K": {"a": 9.8, "b": 5.4, "c": 5.3}, "principal_conductivities_W_per_m_K": [5.3, 5.4, 11], "isotopically_pure_conductivity_W_per_m_K": 7.2, "conductivity_in_100_nm_grains_W_per_m_K": 5.7, "conductivity_by_axis_within_one_100_nm_grain_W_per_m_K": {"a": 7.9, "b": 4.1, "c": 4.4}, "frequency_below_which_heat_is_carried_in_100_nm_grains_cm-1": {"50%": 109, "90%": 297}, "percent_of_heat_by_the_lowest_three_branches_in_100_nm_grains": 58, "lattice_thermal_diffusivity_mm2_per_s": 2.4, "isochoric_heat_capacity_MJ_per_m3_K": 2.98, "heat_carriers": {"median_free_path_nm": 17, "median_speed_km_per_s": 4.7, "median_lifetime_ps": 3.1, "percent_of_heat_capacity_that_carries_half_the_heat": 1.2}, "heat_carriers_along_the_best_direction": {"median_speed_km_per_s": 5.2, "median_lifetime_ps": 2.8, "percent_of_heat_capacity_that_carries_half_the_heat": 0.71}, "heat_carriers_along_the_worst_direction": {"median_speed_km_per_s": 2.7, "median_lifetime_ps": 2.9, "percent_of_heat_capacity_that_carries_half_the_heat": 0.69}, "frequency_below_which_heat_is_carried_cm-1": {"50%": 95, "90%": 246}, "percent_of_heat_by_frequency_cm-1": {"0 to 50": 14, "50 to 100": 39, "100 to 150": 23, "150 to 200": 10, "200 to 250": 4, "250 to 300": 2, "300 to 350": 1, "350 to 400": 1, "400 to 450": 1, "over 450": 4}, "percent_of_heat_by_branch": {"1": 25, "2": 25, "3": 16, "4": 6, "5": 3, "6": 3, "7 to 42": 22}, "modes_that_carry_the_most_heat": [{"branch": 2, "at": "q = (0, 1/9, 1/7)", "equivalent_wavevectors": 4, "frequency_cm-1": 44, "speed_km_per_s": 7.8, "lifetime_ps": 12, "percent_of_heat": 2.5}, {"branch": 2, "at": "q = (1/5, 1/9, 0)", "equivalent_wavevectors": 4, "frequency_cm-1": 56, "speed_km_per_s": 7.3, "lifetime_ps": 11, "percent_of_heat": 2.3}, {"branch": 2, "at": "q = (0, 0, 1/7)", "equivalent_wavevectors": 2, "frequency_cm-1": 39, "speed_km_per_s": 8.7, "lifetime_ps": 12, "percent_of_heat": 2.0}, {"branch": 3, "at": "q = (0, 1/9, 0)", "equivalent_wavevectors": 2, "frequency_cm-1": 50, "speed_km_per_s": 8.3, "lifetime_ps": 16, "percent_of_heat": 1.9}, {"branch": 1, "at": "q = (0, 1/9, 1/7)", "equivalent_wavevectors": 4, "frequency_cm-1": 41, "speed_km_per_s": 4.3, "lifetime_ps": 24, "percent_of_heat": 1.6}, {"branch": 1, "at": "q = (1/5, 1/9, −1/7)", "equivalent_wavevectors": 4, "frequency_cm-1": 43, "speed_km_per_s": 4.2, "lifetime_ps": 23, "percent_of_heat": 1.6}, {"branch": 2, "at": "q = (1/5, 0, 0)", "equivalent_wavevectors": 2, "frequency_cm-1": 27, "speed_km_per_s": 2.9, "lifetime_ps": 68, "percent_of_heat": 1.4}, {"branch": 1, "at": "q = (0, 1/9, 0)", "equivalent_wavevectors": 2, "frequency_cm-1": 18, "speed_km_per_s": 3.1, "lifetime_ps": 87, "percent_of_heat": 1.4}], "heat_capacity_weighted_anharmonic_linewidth_percent_of_frequency": 3.4, "cubic_forces_at_classical_thermal_displacements_percent_of_harmonic": 18, "four_phonon_percent_of_heat_carrying_phonons_scattering": 9, "tunnelling_percent_of_conductivity": 13}, "structure": {"cell": {"a": 8.547, "b": 6.223, "c": 7.372, "beta": 115.44}, "sites": [["Zr", "4e", 0, 0.4632, 0.25], ["Te", "4a", 0, 0, 0], ["O", "4e", 0, 0.1014, 0.25], ["O", "8f", 0.012, 0.3028, 0.9667], ["O", "8f", 0.2407, 0.0226, 0.6251]], "relaxed_in": "r²SCAN", "starting_structure": "a guess, made by putting other elements into another crystal's structure, and relaxing or resizing it with learned potentials"}, "ground_state": {"method": "r²SCAN", "program": "dft", "energy_above_hull_meV_per_atom": 0, "magnetic_order": "none"}, "notes_on_the_results": {"notes": ["The direction of the lowest principal value lies along c.", "The conductivity would be 10% higher without four-phonon scattering, and unchanged in the relaxation-time approximation.", "Our own correction for the longest sound waves, which phono3py's mesh samples poorly, gives 9% of the conductivity.", "The grains' walls are taken to scatter every phonon. The conductivity in grains includes 0.93 W/(m K) of tunnelling, which was calculated again with the walls' scattering added to the modes' widths. The values by axis within one grain include tunnelling.", "Tunnelling isn't calculated again for the mean values without four-phonon scattering and with one isotope of each element, but is held at 0.93 W/(m K).", "By the fitted force constants, the lowest optical mode at Γ is 95 cm⁻¹, with 100% of its kinetic energy on O (53% on O3 and 43% on O2); and the lowest mode of the waves that double the cell, at q = (1/2, 1/2, 0), is 57 cm⁻¹, with 100% of its kinetic energy on O (54% on O3 and 25% on O1). A mode can be low because its atoms are heavy, so these shares needn't show which atom is held most loosely.", "A separate calculation of its harmonic spectrum, by frozen waves, found no imaginary mode at its own wavevectors."]}, "run_times": {"this_property": ["Drawing of randomly displaced supercells: 2 s on 4 vCPUs (AMD EPYC).", "r²SCAN single point, 46 runs: from 12 s (42 atoms, 4 k-points) to 30 s (42 atoms, 12 k-points) on 4 vCPUs (AMD EPYC), summing to 16 min.", "r²SCAN single point, 58 runs: from 9 s (56 atoms, 2×2×2 k-mesh) to 19 s (70 atoms, 12 k-points) on 16 vCPUs (AMD EPYC), summing to 12 min.", "r²SCAN DFPT permittivity and Born charges with their ground state (14 atoms, 98 k-points, further k-points of its own for the field's response): 9 s on 16 vCPUs (AMD EPYC).", "phono3py and FourPhonon, phonon Boltzmann transport with three-phonon scattering and randomly sampled four-phonon processes, after a fit of force constants to given forces (14 atoms, 630 three-phonon q-points): 6.5 min on 16 vCPUs (Intel Xeon).", "Together these used 6.0 vCPU-hours."]}}